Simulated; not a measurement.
{"formula": "BaP15", "space_group": "P-1", "property": "Bader charges", "method": {"name": "r²SCAN+rVV10, with Bader's analysis of the density", "program": "our DFT code", "known_error": "In our tests on over 100 crystals, our DFT code's and VASP's mean charges of an element differed by 0.01 e in the median, and by about 0.3 e at most, in perchlorates, where our DFT code's match a calculation with all the electrons."}, "notes": ["Sites are numbered by element in the order of the structure's list, and are given only where an element's atoms differ by 0.05 e or more.", "A Bader charge is not an oxidation state: in a salt it's usually smaller, and in an alloy it also counts how the atoms share the space.", "Our own script averages the atoms' charges, and gives any maximum of the density on a bond between two like atoms of a non-metal or metalloid to those atoms.", "Electrons between the atoms, as in an electride, count as an atom's unless the density has a maximum there."], "values": {"mean_charges_e": {"Ba": 1.42, "P": -0.09}, "charges_of_unlike_sites_e": {"P1": -0.02, "P2": 0.02, "P3": -0.19, "P4": -0.01, "P5": -0.44, "P6": 0.0, "P7": -0.18, "P8": -0.21, "P9": 0.01, "P10": -0.01, "P11": 0.01, "P12": -0.17, "P13": 0.0, "P14": -0.06, "P15": -0.17}, "mean_basin_volumes_Å3": {"Ba": 27.9, "P": 21.8}}, "structure": {"cell": {"a": 7.149, "b": 9.152, "c": 11.642, "alpha": 89.91, "beta": 101.51, "gamma": 107.97}, "sites": [["Ba", "2i", 0.2153, 0.2124, 0.5006], ["P", "2i", 0.0054, 0.3493, 0.9171], ["P", "2i", 0.0363, 0.8906, 0.1428], ["P", "2i", 0.0324, 0.433, 0.3272], ["P", "2i", 0.0934, 0.7703, 0.7965], ["P", "2i", 0.1245, 0.8973, 0.3327], ["P", "2i", 0.2221, 0.5779, 0.2176], ["P", "2i", 0.2531, 0.4985, 0.6802], ["P", "2i", 0.2763, 0.8841, 0.6717], ["P", "2i", 0.2998, 0.4608, 0.8753], ["P", "2i", 0.324, 0.9819, 0.083], ["P", "2i", 0.3318, 0.6938, 0.94], ["P", "2i", 0.3527, 0.7869, 0.3397], ["P", "2i", 0.3904, 0.2274, 0.127], ["P", "2i", 0.4538, 0.0953, 0.7827], ["P", "2i", 0.474, 0.7238, 0.6783]], "relaxed_in": "r²SCAN+rVV10", "starting_structure": "a guess, made by putting other elements into another crystal's structure, and relaxing or resizing it with learned potentials"}, "ground_state": {"method": "r²SCAN+rVV10", "program": "our DFT code", "energy_above_hull_meV_per_atom": 49, "magnetic_order": "none"}, "notes_on_the_results": {"notes": ["The remaining notes are on the crystal's structure and ground state.", "The ground state's Fermi level lies about 0.6 eV above a gap of about 0.9 eV, with 2 electrons between them for every 32 atoms."]}, "run_times": {"this_property": ["Our DFT code, r²SCAN+rVV10 single point with Bader charges (32 atoms, 140 k-points): 52 s on 16 vCPUs (AMD EPYC)."]}}